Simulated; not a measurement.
{"formula": "Sr11P10", "space_group": "Immm", "property": "orbital make-up of the electronic states", "method": {"name": "r²SCAN+rVV10, with Löwdin's projections of the states", "program": "our DFT code", "known_error": "In our tests on 61 crystals, our DFT code and VASP agreed within 0.05 eV on a centre and 1 point on a share nine times in ten, but another choice of orbitals often changes a share by 10 to 60% of itself, and typically moves a centre by 0.1 eV, or by 0.3 for an early metal's d and 0.7 for a metal's p."}, "notes": ["Our DFT code projects the states on free atoms' orbitals, made orthogonal by Löwdin's method, and our own script averages over energy, so counts and shares are approximate.", "A shell's centre is the mean energy of the middle 80% of its filled states, over all its element's atoms, and its marks are the means around their 10% and 90% points. Its count includes its share of the bonds, so a formally empty shell has one too.", "Energies are from the valence-band top, and states are counted down to −17 eV. A shell may have gaps between its marks, so its centre is a mean and needn't be a level. Weight in a distant band can pull a mark far out, and the centre too.", "The shares of the highest filled and the lowest empty state are means over any states that are degenerate with them. Those within 0.3 eV can differ, since a flatter band nearby can outweigh that state.", "The rest of the states lies in shells that aren't named, such as most elements' outer s, or in no orbital, as between the atoms. Most metals' empty p shells aren't projected on, so their neighbours' counts and shares take in part of that weight.", "The empty d shell of Sr is projected on for the shares, and not for the counts.", "The d shell of Sr is wide enough to take in part of the neighbours' states, so its weight in the filled states can be too high."], "caution": "The crystal's structure or ground state is in some doubt; see the notes after the results.", "structure": {"cell": {"a": 11.022, "b": 11.552, "c": 17.386}, "sites": [["Sr", "4i", 0, 0, 0.3534], ["Sr", "8l", 0, 0.2529, 0.1858], ["Sr", "8l", 0, 0.3197, 0.3885], ["Sr", "8m", 0.2501, 0, 0.1967], ["Sr", "8m", 0.3257, 0, 0.4001], ["Sr", "8n", 0.1772, 0.1655, 0], ["P", "4e", 0.3968, 0, 0], ["P", "4g", 0, 0.3468, 0], ["P", "4i", 0, 0, 0.1152], ["P", "4j", 0.5, 0, 0.2557], ["P", "8n", 0.4019, 0.3714, 0], ["P", "16o", 0.2156, 0.2155, 0.3077]], "relaxed_in": "r²SCAN+rVV10", "starting_structure": "a guess, made by putting other elements into a known structure and scaling its cell"}, "values": {"filled_shells": {"P 3p": {"electrons_per_atom": 4.5, "centre_eV": -2.24, "lower_mark_eV": -4.5, "upper_mark_eV": -0.9}}, "shares_within_0.3_eV_of_the_valence_band_top_percent": {"P 3p": 75, "Sr 4d": 20, "the rest": 6}, "shares_within_0.3_eV_of_the_conduction_band_bottom_percent": {"P 3p": 52, "Sr 4d": 40, "the rest": 8}, "shares_of_the_highest_filled_state_percent": {"P 3p": 78, "Sr 4d": 18, "the rest": 4}, "shares_of_the_lowest_empty_state_percent": {"P 3p": 48, "Sr 4d": 45, "the rest": 7}}, "ground_state": {"method": "r²SCAN+rVV10", "program": "our DFT code", "energy_above_hull_meV_per_atom": 29, "magnetic_order": "none"}, "notes_on_the_results": {"notes": ["The remaining notes are on the crystal's structure and ground state.", "In r²SCAN+rVV10, a gap as narrow as this crystal's is often half the real one, or less."]}, "run_times": {"this_property": ["Our DFT code, r²SCAN+rVV10 single point with density of states, 2 runs (42 atoms, 4×4×4 k-mesh, 7×7×7 k-mesh for the density of states): 4.2 to 5.0 min each on 16 vCPUs (Intel Xeon).", "Of these, the runs added for the analysis of the shells (methods run: r²SCAN+rVV10) used 80 vCPU-minutes.", "Of these, the runs added for the analysis of the band edges (methods run: r²SCAN+rVV10) used 68 vCPU-minutes.", "A calculation may also rest on runs that weren't added for it."]}}